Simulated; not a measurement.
{"series": "Diffusion of Ir along the Σ5 (210)[001] symmetric tilt boundary of metals", "what_changes": "the host", "about": "These values are gathered from the members' own records, and the series may have further members that aren't given here. A pair of members is compared in the methods that have both. The methods disagree on it if two put it in opposite orders, each by more than any stated margin, and it's otherwise too close to tell if one is within that margin. Signs are counted likewise. A percentage is null where the mean size is within the margin. Agreement between methods doesn't show that they're right.", "quantities": [{"quantity": "activation energy in the easiest direction, in eV", "methods_and_checks": ["r²SCAN forms and saddles in the DFT code, from a learned potential's search, with the other methods as single points on those structures, scaled to their own lattices. They're at 0 K, with one defect in a small periodic cell. Each activation energy counts from the lowest state in its own cell, so a boundary that binds the mover can have a higher one than the crystal and still carry more. H, B, C, N and O were made to travel only as interstitials. This sort missed its lab check, of activation energies in metals. Differences between guests in one metal were off by 0.41 eV, or 148% of their measured size. Differences between metals' self-diffusion were off by 0.50 eV, or 54% of their measured size. Most guests' measurements are of the triple product, which includes segregation, and were compared with the route's top over the guest in the perfect crystal. The median of three of our higher-energy boundaries stood for a polycrystal. Each was taken in its easiest direction, though a real polycrystal needs the harder ones too."], "members": [{"member": "Cu (fcc)", "note": "For Ir in place of Cu, with one Cu vacancy, at the boundary: its highest hop along [001] moves 7 atoms at once, by 7.8 Å in all, in a cell only 8.8 Å wide, so its barrier may depend on that width.", "r²SCAN": 1.16, "PBEsol": 1.15, "RPBE": 0.91}, {"member": "Mo (bcc)", "note": "For Ir as an interstitial, or on a site beside an interstitial Mo atom, at the boundary: its highest hop along [001] moves 6 atoms at once, by 7.8 Å in all, in a cell only 7.0 Å wide, so its barrier may depend on that width.", "r²SCAN": 2.07, "PBEsol": 2.14, "RPBE": 1.94}, {"member": "Rh (fcc)", "note": "For Ir as an interstitial, or on a site beside an interstitial Rh atom, at the boundary: at its highest point along [001] the two sides have sheared by 0.4 Å, which one defect couldn't do to a wide boundary, so that barrier may depend on the cell's width.", "r²SCAN": 2.22, "PBEsol": 2.38, "RPBE": 2.01}], "agreement": {"margin": 0.05, "all methods": {"on_each_member's_sign": {"agree": 3, "disagree": 0}, "on_each_pair's_order": {"agree": 3, "disagree": 0}}, "PBEsol against r²SCAN": {"on_each_member's_sign": {"agree": 3, "disagree": 0}, "on_each_pair's_order": {"agree": 3, "disagree": 0}, "mean_difference": 0.0733, "mean_absolute_difference_as_percent_of_the_mean_size": 4.4, "mean_absolute_difference_in_changes_between_members_as_percent_of_their_mean_size": 16.0}, "RPBE against r²SCAN": {"on_each_member's_sign": {"agree": 3, "disagree": 0}, "on_each_pair's_order": {"agree": 3, "disagree": 0}, "mean_difference": -0.197, "mean_absolute_difference_as_percent_of_the_mean_size": 10.8, "mean_absolute_difference_in_changes_between_members_as_percent_of_their_mean_size": 11.3}}}, {"quantity": "segregation energy of the lowest state, in eV (negative where it's bound)", "methods_and_checks": ["r²SCAN forms and saddles in the DFT code, from a learned potential's search, with the other methods as single points on those structures, scaled to their own lattices. They're at 0 K, with one defect in a small periodic cell. Each activation energy counts from the lowest state in its own cell, so a boundary that binds the mover can have a higher one than the crystal and still carry more. H, B, C, N and O were made to travel only as interstitials. This sort missed its lab check, of activation energies in metals. Differences between guests in one metal were off by 0.41 eV, or 148% of their measured size. Differences between metals' self-diffusion were off by 0.50 eV, or 54% of their measured size. Most guests' measurements are of the triple product, which includes segregation, and were compared with the route's top over the guest in the perfect crystal. The median of three of our higher-energy boundaries stood for a polycrystal. Each was taken in its easiest direction, though a real polycrystal needs the harder ones too."], "members": [{"member": "Cu (fcc)", "note": "For Ir in place of Cu, with one Cu vacancy, at the boundary: its highest hop along [001] moves 7 atoms at once, by 7.8 Å in all, in a cell only 8.8 Å wide, so its barrier may depend on that width.", "r²SCAN": -0.15, "PBEsol": -0.14, "RPBE": -0.01}, {"member": "Mo (bcc)", "note": "For Ir as an interstitial, or on a site beside an interstitial Mo atom, at the boundary: its highest hop along [001] moves 6 atoms at once, by 7.8 Å in all, in a cell only 7.0 Å wide, so its barrier may depend on that width.", "r²SCAN": -1.21, "PBEsol": -1.15, "RPBE": -1.16}, {"member": "Rh (fcc)", "note": "For Ir as an interstitial, or on a site beside an interstitial Rh atom, at the boundary: at its highest point along [001] the two sides have sheared by 0.4 Å, which one defect couldn't do to a wide boundary, so that barrier may depend on the cell's width.", "r²SCAN": -0.04, "PBEsol": -0.02, "RPBE": -0.03}], "agreement": {"margin": 0.05, "all methods": {"on_each_member's_sign": {"agree": 1, "disagree": 0, "too_close_to_tell": 2}, "on_each_pair's_order": {"agree": 2, "disagree": 0, "too_close_to_tell": 1}}, "PBEsol against r²SCAN": {"on_each_member's_sign": {"agree": 2, "disagree": 0, "too_close_to_tell": 1}, "on_each_pair's_order": {"agree": 3, "disagree": 0}, "mean_difference": 0.03, "mean_absolute_difference_as_percent_of_the_mean_size": 6.4, "mean_absolute_difference_in_changes_between_members_as_percent_of_their_mean_size": 4.3}, "RPBE against r²SCAN": {"on_each_member's_sign": {"agree": 1, "disagree": 0, "too_close_to_tell": 2}, "on_each_pair's_order": {"agree": 2, "disagree": 0, "too_close_to_tell": 1}, "mean_difference": 0.0667, "mean_absolute_difference_as_percent_of_the_mean_size": 14.3, "mean_absolute_difference_in_changes_between_members_as_percent_of_their_mean_size": 11.1}}}, {"quantity": "activation energy in the easiest direction less the perfect crystal's, in eV", "methods_and_checks": ["r²SCAN forms and saddles in the DFT code, from a learned potential's search, with the other methods as single points on those structures, scaled to their own lattices. They're at 0 K, with one defect in a small periodic cell. Each activation energy counts from the lowest state in its own cell, so a boundary that binds the mover can have a higher one than the crystal and still carry more. H, B, C, N and O were made to travel only as interstitials. This sort missed its lab check, of activation energies in metals. Differences between guests in one metal were off by 0.41 eV, or 148% of their measured size. Differences between metals' self-diffusion were off by 0.50 eV, or 54% of their measured size. Most guests' measurements are of the triple product, which includes segregation, and were compared with the route's top over the guest in the perfect crystal. The median of three of our higher-energy boundaries stood for a polycrystal. Each was taken in its easiest direction, though a real polycrystal needs the harder ones too."], "members": [{"member": "Cu (fcc)", "note": "For Ir in place of Cu, with one Cu vacancy, at the boundary: its highest hop along [001] moves 7 atoms at once, by 7.8 Å in all, in a cell only 8.8 Å wide, so its barrier may depend on that width.", "r²SCAN": -1.48, "PBEsol": -1.58, "RPBE": -1.44}, {"member": "Mo (bcc)", "note": "For Ir as an interstitial, or on a site beside an interstitial Mo atom, at the boundary: its highest hop along [001] moves 6 atoms at once, by 7.8 Å in all, in a cell only 7.0 Å wide, so its barrier may depend on that width.", "r²SCAN": -1.71, "PBEsol": -1.47, "RPBE": -1.41}, {"member": "Rh (fcc)", "note": "For Ir as an interstitial, or on a site beside an interstitial Rh atom, at the boundary: at its highest point along [001] the two sides have sheared by 0.4 Å, which one defect couldn't do to a wide boundary, so that barrier may depend on the cell's width.", "r²SCAN": -1.85, "PBEsol": -2.07, "RPBE": -1.78}], "agreement": {"margin": 0.05, "all methods": {"on_each_member's_sign": {"agree": 3, "disagree": 0}, "on_each_pair's_order": {"agree": 2, "disagree": 1}}, "PBEsol against r²SCAN": {"on_each_member's_sign": {"agree": 3, "disagree": 0}, "on_each_pair's_order": {"agree": 2, "disagree": 1}, "mean_difference": -0.0267, "mean_absolute_difference_as_percent_of_the_mean_size": 11.1, "mean_absolute_difference_in_changes_between_members_as_percent_of_their_mean_size": 124.3}, "RPBE against r²SCAN": {"on_each_member's_sign": {"agree": 3, "disagree": 0}, "on_each_pair's_order": {"agree": 2, "disagree": 0, "too_close_to_tell": 1}, "mean_difference": 0.137, "mean_absolute_difference_as_percent_of_the_mean_size": 8.1, "mean_absolute_difference_in_changes_between_members_as_percent_of_their_mean_size": 70.3}}}, {"quantity": "activation energy of that mover's dilute flux in the easiest direction less the perfect crystal's, in eV (with the segregation energy counted)", "methods_and_checks": ["r²SCAN forms and saddles in the DFT code, from a learned potential's search, with the other methods as single points on those structures, scaled to their own lattices. They're at 0 K, with one defect in a small periodic cell. Each activation energy counts from the lowest state in its own cell, so a boundary that binds the mover can have a higher one than the crystal and still carry more. H, B, C, N and O were made to travel only as interstitials. This sort missed its lab check, of activation energies in metals. Differences between guests in one metal were off by 0.41 eV, or 148% of their measured size. Differences between metals' self-diffusion were off by 0.50 eV, or 54% of their measured size. Most guests' measurements are of the triple product, which includes segregation, and were compared with the route's top over the guest in the perfect crystal. The median of three of our higher-energy boundaries stood for a polycrystal. Each was taken in its easiest direction, though a real polycrystal needs the harder ones too."], "members": [{"member": "Cu (fcc)", "note": "For Ir in place of Cu, with one Cu vacancy, at the boundary: its highest hop along [001] moves 7 atoms at once, by 7.8 Å in all, in a cell only 8.8 Å wide, so its barrier may depend on that width.", "r²SCAN": -1.62, "PBEsol": -1.72, "RPBE": -1.45}, {"member": "Mo (bcc)", "note": "For Ir as an interstitial, or on a site beside an interstitial Mo atom, at the boundary: its highest hop along [001] moves 6 atoms at once, by 7.8 Å in all, in a cell only 7.0 Å wide, so its barrier may depend on that width.", "r²SCAN": -2.92, "PBEsol": -2.63, "RPBE": -2.57}, {"member": "Rh (fcc)", "note": "For Ir as an interstitial, or on a site beside an interstitial Rh atom, at the boundary: at its highest point along [001] the two sides have sheared by 0.4 Å, which one defect couldn't do to a wide boundary, so that barrier may depend on the cell's width.", "r²SCAN": -1.88, "PBEsol": -2.09, "RPBE": -1.81}], "agreement": {"margin": 0.05, "all methods": {"on_each_member's_sign": {"agree": 3, "disagree": 0}, "on_each_pair's_order": {"agree": 3, "disagree": 0}}, "PBEsol against r²SCAN": {"on_each_member's_sign": {"agree": 3, "disagree": 0}, "on_each_pair's_order": {"agree": 3, "disagree": 0}, "mean_difference": -0.00667, "mean_absolute_difference_as_percent_of_the_mean_size": 9.3, "mean_absolute_difference_in_changes_between_members_as_percent_of_their_mean_size": 38.5}, "RPBE against r²SCAN": {"on_each_member's_sign": {"agree": 3, "disagree": 0}, "on_each_pair's_order": {"agree": 3, "disagree": 0}, "mean_difference": 0.197, "mean_absolute_difference_as_percent_of_the_mean_size": 9.2, "mean_absolute_difference_in_changes_between_members_as_percent_of_their_mean_size": 21.5}}}]}